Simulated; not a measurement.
{"material": "amorphous Si₃₉Al₃₂Sc₂₁La₈ oxynitride with 11% N", "family": "silicate, aluminate and oxynitride glasses", "design": {"Al": 32, "Mg": 0, "Sr": 0, "La": 8, "Y": 0, "Sc": 21, "Ta": 0, "Ti": 0, "nitrogen": 11}, "nominal_atomic_percent": {"Si": 14.96, "Al": 12.28, "Sc": 8.06, "La": 3.07, "O": 54.86, "N": 6.78}, "method": "One small cell of this glass, which a learned potential quenched from the melt. r²SCAN in the DFT code relaxed the atoms without spin, in a cell whose volume the potential had set, and HSE06 was run on the result. A gap lies between a cell's highest filled and lowest empty levels at Γ, so tail and defect states count. The formation energy is from the elements' crystals and O₂ and N₂ molecules, with no correction. The quench is many orders of magnitude faster than any real melt's, and the glass has no hydrogen or pores, so a deposited film may be denser or lighter. This composition may crystallise, unmix or lose nitrogen when it is really melted.", "check_against_measurements": "None of these values has been checked against measurements.", "atoms_in_the_cell": {"Al": 10, "La": 2, "N": 5, "O": 45, "Sc": 7, "Si": 12}, "shows_crystalline_order": false, "formation_energy_ev_per_atom": -2.998, "r2scan_gap_ev": 3.779, "hse06_gap_ev": 4.956, "relaxation": {"converged": true, "steps": 6, "energy_change_ev": -0.107, "largest_force_left_ev_per_angstrom": 0.057}, "structure_from_the_learned_potential": {"cubic_cell_side_angstrom": 10.112, "positions_angstrom": {"Al": [[7.75, 9.069, 1.681], [6.343, 0.816, 9.625], [3.17, 7.087, 1.895], [9.672, 0.595, 3.529], [3.976, 4.753, 10.081], [6.053, 6.582, 2.167], [9.146, 1.886, 9.742], [0.827, 8.956, 1.297], [9.132, 4.585, 8.605], [6.757, 3.851, 0.528]], "La": [[4.945, 3.309, 7.219], [7.435, 7.544, 8.597]], "N": [[1.324, 0.358, 4.119], [6.777, 9.747, 3.095], [4.128, 0.468, 3.549], [3.935, 6.629, 5.937], [1.113, 9.989, 7.015]], "O": [[4.74, 4.374, 4.625], [2.988, 6.369, 3.44], [0.386, 2.318, 0.667], [6.411, 5.464, 6.213], [1.517, 7.869, 5.209], [9.275, 0.381, 8.855], [6.339, 1.236, 7.891], [8.139, 4.188, 4.719], [6.772, 9.03, 6.554], [2.569, 2.814, 3.831], [8.418, 6.838, 5.052], [2.754, 7.747, 8.15], [4.823, 7.717, 1.658], [2.285, 1.698, 9.084], [1.29, 9.29, 9.676], [2.906, 6.129, 0.481], [7.69, 4.197, 2.058], [1.763, 5.125, 5.275], [0.303, 7.312, 1.067], [9.79, 7.893, 8.278], [9.998, 4.65, 2.81], [5.782, 2.3, 2.789], [4.639, 0.325, 9.938], [8.744, 5.384, 7.151], [9.49, 2.916, 8.337], [5.297, 7.287, 8.324], [5.946, 6.71, 3.932], [5.302, 5.041, 1.471], [7.156, 9.448, 0.067], [5.343, 3.644, 9.513], [4.285, 0.069, 6.941], [7.803, 5.04, 9.722], [9.353, 9.493, 4.896], [7.63, 7.235, 1.652], [8.941, 2.12, 3.315], [2.473, 8.692, 1.834], [2.785, 2.949, 6.506], [3.016, 3.481, 0.874], [7.444, 2.138, 0.144], [9.469, 9.706, 2.0], [0.484, 2.828, 5.604], [3.701, 5.206, 8.289], [0.275, 5.231, 9.599], [6.086, 1.194, 5.305], [2.422, 1.156, 1.727]], "Sc": [[4.292, 9.67, 1.67], [7.513, 8.513, 4.728], [9.255, 5.671, 1.291], [1.346, 6.861, 9.438], [0.98, 2.033, 7.344], [3.12, 9.863, 8.485], [4.366, 3.631, 2.814]], "Si": [[2.608, 1.139, 3.42], [1.996, 2.232, 0.515], [5.773, 0.914, 3.673], [1.879, 3.508, 5.234], [8.041, 5.441, 5.716], [0.231, 9.408, 8.367], [2.477, 6.565, 4.965], [0.886, 9.391, 5.38], [8.746, 3.708, 3.26], [5.857, 0.259, 6.654], [5.226, 5.847, 5.107], [3.945, 6.735, 7.674]]}}, "structure_relaxed_by_dft": {"cubic_cell_side_angstrom": 10.112, "positions_angstrom": {"Al": [[7.732, 9.092, 1.681], [6.356, 0.822, 9.615], [3.171, 7.076, 1.888], [9.652, 0.589, 3.525], [3.973, 4.757, 10.073], [6.054, 6.582, 2.166], [9.168, 1.903, 9.748], [0.823, 8.962, 1.284], [9.133, 4.591, 8.588], [6.764, 3.851, 0.524]], "La": [[4.956, 3.332, 7.188], [7.441, 7.481, 8.679]], "N": [[1.306, 0.346, 4.094], [6.76, 9.761, 3.102], [4.12, 0.422, 3.56], [3.932, 6.631, 5.939], [1.107, 9.987, 6.99]], "O": [[4.73, 4.381, 4.633], [3.001, 6.362, 3.438], [0.401, 2.332, 0.677], [6.397, 5.478, 6.209], [1.506, 7.85, 5.199], [9.315, 0.422, 8.842], [6.362, 1.248, 7.885], [8.113, 4.19, 4.705], [6.751, 9.025, 6.543], [2.587, 2.8, 3.842], [8.417, 6.844, 5.038], [2.792, 7.757, 8.183], [4.82, 7.71, 1.665], [2.296, 1.702, 9.087], [1.296, 9.291, 9.667], [2.902, 6.123, 0.476], [7.721, 4.207, 2.034], [1.765, 5.115, 5.272], [0.304, 7.315, 1.044], [9.775, 7.913, 8.274], [9.993, 4.65, 2.831], [5.733, 2.331, 2.836], [4.654, 0.311, 9.944], [8.74, 5.384, 7.134], [9.513, 2.933, 8.345], [5.326, 7.204, 8.332], [5.957, 6.707, 3.932], [5.303, 5.042, 1.475], [7.173, 9.448, 0.052], [5.348, 3.65, 9.5], [4.294, 0.067, 6.974], [7.805, 5.039, 9.714], [9.349, 9.488, 4.9], [7.621, 7.247, 1.624], [8.93, 2.118, 3.303], [2.462, 8.674, 1.83], [2.784, 2.952, 6.513], [3.029, 3.48, 0.879], [7.455, 2.139, 0.142], [9.463, 9.7, 1.994], [0.491, 2.817, 5.602], [3.67, 5.196, 8.281], [0.262, 5.256, 9.589], [6.056, 1.205, 5.318], [2.433, 1.157, 1.729]], "Sc": [[4.272, 9.647, 1.689], [7.516, 8.517, 4.756], [9.276, 5.659, 1.297], [1.324, 6.873, 9.438], [0.961, 2.027, 7.338], [3.158, 9.877, 8.518], [4.339, 3.672, 2.819]], "Si": [[2.613, 1.123, 3.423], [2.009, 2.235, 0.519], [5.748, 0.915, 3.689], [1.891, 3.499, 5.236], [8.029, 5.45, 5.701], [0.239, 9.414, 8.358], [2.478, 6.555, 4.956], [0.889, 9.38, 5.368], [8.739, 3.709, 3.257], [5.861, 0.265, 6.666], [5.218, 5.86, 5.096], [3.944, 6.724, 7.679]]}}, "run_times": ["a learned potential's quench at 7 K/ps in LAMMPS, 4 melts to a run, 4 runs (399 to 401 atoms): 5,808 to 5,975 s each on 4 vCPUs (AMD EPYC).", "a learned potential's quench of 6 small cells in LAMMPS (81 atoms): 342 s on 4 vCPUs (AMD EPYC).", "r²SCAN relaxation, 6 runs (81 to 83 atoms): 31 to 103 s each on 16 vCPUs (AMD EPYC, Intel Xeon).", "r²SCAN single point, 6 runs (81 to 83 atoms): 6 to 10 s each on 16 vCPUs (AMD EPYC).", "HSE06 single point, 6 runs (81 to 83 atoms): 14 to 35 s each on 16 vCPUs (AMD EPYC, Intel Xeon)."]}